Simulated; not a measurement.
{"reaction": "WOF4 + CH3CH(CH3)OH → WO(CH3CH(CH3)O)F3 + HF", "what": "Protolysis in the gas: the CH3CH(CH3)O of CH3CH(CH3)OH takes the place of F on W, and that leaves with its H.", "abbreviations": {"CH3CH(CH3)O": "isopropoxide"}, "about": "One reaction of two uncharged molecules in the gas. The first is a precursor for atomic layer or chemical vapour deposition, a fragment of one or the product of its earlier exchanges, and the other a co-reactant, etchant, by-product or radical that it may meet. Such reactions run where doses overlap, and are only analogues of those on a surface. The reaction was listed by rule, so the same pair may react faster in another way, and its molecules may never have been made. Each is taken as a monomer, though some, such as BH3 and many of Al's, dimerise. Formulas show which atoms are joined, and no multiple bonds.", "method": {"program": "PySCF 2.15.1, in Gaussian basis sets with density fitting. Elements beyond Kr have scalar-relativistic core potentials, and lighter ones no relativity.", "search": "The learned potential OrbMol-v2 searched each molecule's shapes, conformers and spins. It sought the path from random guesses with the bonds half made, and by drawing the free molecules together, and followed each saddle down on both sides. Isomers of one complex are taken to interconvert freely.", "structures": "The lowest few forms of each molecule and the lowest path's saddles were relaxed in ωB97X-D3(BJ), in def2-TZVP with def2-SVP on C and H. So were that path's intermediates, and the reactants' complex and the deepest one where the potential binds them by over 34 kJ/mol, in one whole spin. That functional also gave the harmonic vibrations (by finite differences), the dipoles, the Mayer bond orders and the Hirshfeld charges, whose free atoms are spherical, spin-restricted Hartree–Fock ones.", "energies": "Single points on those structures in def2-TZVPD, with no counterpoise correction. ωB97M-V is the main method, and each molecule has the spin that is lowest in it. Open shells are unrestricted, and so is a singlet saddle, pair's complex or molecule with a partly filled d shell, where ωB97X-D3(BJ) finds that lower. Those states were tested for stability only in that functional, from which the others start. The d⁰ molecules of Cr, Ru and Os were tested too, unless a doubt says otherwise, but are taken as open shells only where all four functionals prefer that by 8 kJ/mol or more, since exact exchange favours it. Other singlet molecules are restricted and untested. r²SCAN has no exact exchange, and usually puts barriers too low. Spin–orbit coupling is left out, but for the levels of free O, OH and halogen atoms, which are from separate first-order PBE0 runs in our DFT code.", "CCSD(T)": "On restricted Hartree–Fock orbitals with a frozen core, in def2-TZVPP, plus MP2's change on going to def2-QZVPP. It isn't extrapolated to a complete basis. Transition metals' outer s and p shells, and the d shells of Ga to Br and In to I, are correlated in these valence bases with no counterpoise correction, which overbinds their saddles and complexes (by up to 26 kJ/mol, or 39%, in a few tests in MP2).", "thermal_terms": "Ideal gases at 1 bar, of rigid rotors with unscaled harmonic vibrations, each in one conformer. The entropy of modes under about 100 cm⁻¹ is damped by Grimme's formula. All the methods share these terms.", "rates": "Transition-state theory from the free reactants over each saddle, with Eckart's tunnelling. That is in series with their meeting, as hard spheres 5 Å across, and with the products' parting, by detailed balance with such a meeting (or for a single product, with its falling apart at kT/h). They're forward rates, in the limit of high pressure, with any complex in a steady state. An error of 10 kJ/mol changes one eightfold at 300 °C. The shared entropies' error can be tenfold too, and isn't in the spread."}, "known_errors": ["Against measurements on small molecules, ωB97M-V missed three of our five marks. Its reaction enthalpies are off by 7 kJ/mol on average (8%) in 27 cases with no transition metal, which passed, and by 20 (24%) in 14 with one, which missed. Its 16 rates of abstraction are off threefold on average, which passed. Its 12 other rates are off twentyfold, and their changes between like cases by 106%, which missed. The worst are its only two of transition metals: Ti(NMe2)4 with NH3 is ten million times too slow, for no known reason, and Fe(CO)4 with H2, which changes spin, 20,000 times too fast. Its 20 activation energies are off by 7 kJ/mol (42%), which missed. In that order CCSD(T), which lacks that Ti case, is off by 6%, 16%, elevenfold, eightfold and 21%. Four more cases have no calculated rate. Nearly all the rates are of silanes and germanes, and none is of Mo, W, Ru, Rh or Ir, nor of an exchange between centres, a silylation, an addition to an oxo or a transfer of O.", "In 47 random cases with a rate, most of them small, a separate search from other random starts gave one over ten times higher in 1 (2%), by 300,000 times, and over ten times lower in 2.", "DFT refines only the potential's lowest saddle for a stage, unless that fails. "], "molecules": {"WOF4": {"spin": "singlet", "reacting_bonds": ["W–F 1.85 Å, order 1.02"], "charges_e": ["W +1.01"], "dipole_D": 0.39, "symmetry_number": 4}, "CH3CH(CH3)OH": {"spin": "singlet", "reacting_bonds": ["H–O 0.96 Å, order 0.98"], "dipole_D": 1.7, "symmetry_number": 1}, "WO(CH3CH(CH3)O)F3": {"spin": "singlet", "reacting_bonds": ["W–O 1.84 Å, order 1.20"], "charges_e": ["W +0.92"], "dipole_D": 4.69, "symmetry_number": 1}, "HF": {"spin": "singlet", "reacting_bonds": ["H–F 0.93 Å, order 0.97"], "dipole_D": 1.9, "symmetry_number": 1}}, "reaction_enthalpy_at_298_K_kJ_mol": {"ωB97M-V": -1.7, "PW6B95-D3(BJ)": -7.8, "PBE0-D3(BJ)": -6.3, "r²SCAN-D4": -1.3, "CCSD(T)": -11.8, "range": "10.5 kJ/mol, of values near zero", "signs": "too near zero to tell"}, "of_which_zero_point_kJ_mol": -6.2, "reaction_entropy_at_298_K_J_mol_K": -26.3, "ωB97M-V_reaction_free_energy_at_1_bar_kJ_mol": {"100 °C": 8.8, "200 °C": 12.3, "300 °C": 15.9, "400 °C": 19.4}, "paths": [{"whole_spin": "singlet", "tries": 176, "path": "The lowest found. A lower one may exist.", "stages": [{"saddle_between": "the reactants' complex and the products' complex, by descents on the potential, whose saddle is like this one", "imaginary_mode_cm-1": "717i", "enthalpy_over_the_free_reactants_at_298_K_kJ_mol": {"ωB97M-V": -10.7, "PW6B95-D3(BJ)": -6.9, "PBE0-D3(BJ)": -11.0, "r²SCAN-D4": -16.5, "CCSD(T)": -15.6, "range": "9.6 kJ/mol, 79% of their mean size", "signs": "agree"}, "of_which_zero_point_kJ_mol": -4.9, "entropy_at_298_K_J_mol_K": -177.2, "parting": ["W–F 2.22 Å, order 0.39", "H–O 1.20 Å, order 0.46"], "forming": ["W–O 2.01 Å, order 0.75", "H–F 1.17 Å, order 0.47"], "charge_on_the_first_reactants_atoms_e": -0.17, "structure_Å": "W 0.00 0.00 0.00; F 0.36 1.65 0.76; F 0.46 -0.85 1.57; F 2.12 0.20 -0.61; F 0.19 -1.63 -0.90; O -1.67 0.06 0.01; C -1.60 1.14 -3.19; H -1.53 2.23 -3.11; H -2.06 0.88 -4.15; H -2.26 0.77 -2.39; C -0.22 0.51 -3.09; H -0.29 -0.59 -3.14; C 0.75 1.02 -4.15; H 1.74 0.55 -4.04; H 0.37 0.76 -5.15; H 0.86 2.11 -4.09; O 0.35 0.84 -1.79; H 1.49 0.61 -1.51"}], "lowest_complexes_found": [{"what": "the reactants' complex", "enthalpy_over_the_free_reactants_at_298_K_kJ_mol": {"ωB97M-V": -94.3, "PW6B95-D3(BJ)": -89.6, "PBE0-D3(BJ)": -86.5, "r²SCAN-D4": -90.3, "range": "7.8 kJ/mol, 9% of their mean size", "signs": "agree"}, "entropy_at_298_K_J_mol_K": -159.7, "parting": ["W–F 1.87 Å, order 0.97", "H–O 0.97 Å, order 0.94"], "forming": ["W–O 2.33 Å, order 0.26", "H–F 2.57 Å, order 0.00"], "charge_on_the_first_reactants_atoms_e": -0.23}]}], "rates": {"°C": [100, 200, 300, 400], "log10_rate_constant_cm3_per_molecule_and_s": {"ωB97M-V": [-14.2, -14.5, -14.6, -14.6], "PW6B95-D3(BJ)": [-14.8, -14.9, -14.9, -14.9], "PBE0-D3(BJ)": [-14.2, -14.4, -14.5, -14.6], "r²SCAN-D4": [-13.4, -13.8, -14.0, -14.2], "CCSD(T)": [-13.6, -13.9, -14.1, -14.2], "range": [1.4, 1.1, 0.9, 0.7]}, "ωB97M-V_log10_chance_per_collision": [-4.7, -5.0, -5.1, -5.2], "ωB97M-V_limited_at_300_°C_by": "a saddle", "ωB97M-V_tunnelling_factor_at_the_highest_saddle": [1.0, 1.0, 1.0, 1.0]}, "doubts": ["Some of these results are doubtful; see the notes after them."], "notes_on_the_results": {"doubts": ["Its highest saddle lies below the free reactants in electronic energy, where transition-state theory overstates the rate. No barrier was sought on the way into the complex before it."]}, "run_times": ["search over shapes, conformers and spins, with the learned potential OrbMol-v2, 4 runs (2 to 16 atoms): 12 to 73 s each on 4 vCPUs (AMD EPYC).", "ωB97X-D3(BJ) relaxations and vibrations, and single points in four functionals, in PySCF, 2 runs (6 to 16 atoms): 185 to 1,982 s each on 8 vCPUs (AMD EPYC, Intel Xeon).", "ωB97X-D3(BJ) relaxations and vibrations, and single points in four functionals, in PySCF, 2 runs (2 to 12 atoms): 10 to 201 s each on 4 vCPUs (AMD EPYC).", "search for a reaction's path, with the learned potential OrbMol-v2, 2 runs (18 atoms): 351 to 543 s each on 16 vCPUs (AMD EPYC, Intel Xeon).", "ωB97X-D3(BJ) saddle search and vibrations, and single points in four functionals, in PySCF (18 atoms): 946 s on 16 vCPUs (Intel Xeon).", "ωB97X-D3(BJ) relaxation of a complex, its vibrations, and single points in four functionals, in PySCF (18 atoms): 1,074 s on 16 vCPUs (AMD EPYC).", "CCSD(T) in a triple-zeta basis, and MP2 in that and a quadruple-zeta one, in PySCF, 2 runs (16 to 18 atoms): 5,233 to 7,947 s each on 32 vCPUs (Intel Xeon).", "CCSD(T) in a triple-zeta basis, and MP2 in that and a quadruple-zeta one, in PySCF, 2 runs (6 to 12 atoms): 253 to 486 s each on 8 vCPUs (AMD EPYC, Intel Xeon).", "CCSD(T) in a triple-zeta basis, and MP2 in that and a quadruple-zeta one, in PySCF (2 atoms): 4 s on 4 vCPUs (AMD EPYC)."]}